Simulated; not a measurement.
{"formula": "Sc7Zr2", "space_group": "Cmcm", "property": "plasma frequency and Fermi velocity", "method": {"name": "r²SCAN", "program": "The DFT code and BoltzTraP2 26.3.1", "known_error": "In our tests on 28 metals, its plasma frequencies missed the measured ones by 13% in the median and were mostly too high, most of all in the magnets Fe and FeSn, at 1.7 and 2.6 times the measured."}, "notes": ["BoltzTraP2 interpolated the bands from 1510 irreducible k-points. The sums over the Fermi surface are at 300 K, without spin–orbit coupling. The plasma frequency is Drude's, unscreened. All electrons are taken to have one mean free path λ, which isn't calculated. Correlations that make electrons heavier are left out.", "These are the figures of the magnetic order that is given, and can change much with that order.", "The remaining notes are on the crystal's structure and ground state.", "r²SCAN can give a metal moments that are too large, or that the real one lacks, and can choose the wrong order."], "caution": "The crystal's structure or ground state is in some doubt; see the notes after the results.", "structure": {"cell": {"a": 9.916, "b": 5.702, "c": 15.551}, "sites": [["Sc", "4c", 0, 0.1647, 0.25], ["Sc", "8g", 0.1642, 0.6709, 0.25], ["Sc", "16h", 0.1662, 0.3332, 0.0814], ["Zr", "8f", 0, 0.1656, 0.5797]], "relaxed_in": "r²SCAN", "starting_structure": "a guess, made by putting other elements into another crystal's structure, and relaxing or resizing it with learned potentials"}, "values": {"plasma_frequency_eV": 2.02, "rms_fermi_velocity_1e5_m_per_s": 1.93, "resistivity_times_mean_free_path_1e-16_ohm_m2": 25.2, "lowest_plasma_frequency_eV": 1.81, "highest_plasma_frequency_eV": 2.19, "resistivity_times_mean_free_path_along_best_axis_1e-16_ohm_m2": 22.1, "resistivity_times_mean_free_path_along_worst_axis_1e-16_ohm_m2": 30.9, "spin_polarisation_of_current_percent": -6}, "ground_state": {"method": "r²SCAN", "program": "dft", "energy_above_hull_meV_per_atom": 16, "magnetic_order": "ferromagnetic", "kind_of_order_is_decided_in_this_method": false}, "notes_on_the_results": {"notes": ["The plasma frequency is 2.19 eV along c, 2.05 along b and 1.81 along a, with a root mean square of 2.02.", "The resistivity times λ is 22.1 × 10⁻¹⁶ Ω m² along c, 24.2 along b and 30.9 along a, with a harmonic mean of 25.2.", "The mean plasma frequency is 1.39 eV for the majority spin and 1.47 eV for the minority spin, which add in squares. In these sums the two spins have 0.43 and 0.60 states per eV and atom, with root-mean-square velocities of 2.05 and 1.84 × 10⁵ m/s. With one relaxation time, the current's spin polarisation is 6%, in favour of the minority spin.", "The remaining notes are on the crystal's structure and ground state.", "The magnetic order is undecided, since the lowest states are too close to rank with confidence."]}, "run_times": {"this_property": ["r²SCAN single point with band energies, 12 runs (18 atoms, 240 k-points, spin-polarised): from 54 s (bands at 42 k-points) to 2.7 min (bands at 320 k-points) on 16 vCPUs (AMD EPYC), summing to 22 min.", "BoltzTraP2, band interpolation and Boltzmann transport, 5 runs (18 atoms): from 4 s (31 bands, 111 irreducible k-points) to 19 s (32 bands, 1,510 irreducible k-points) on 4 vCPUs (AMD EPYC), summing to 43 s.", "Together these used 6.0 vCPU-hours."]}}